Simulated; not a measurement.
{"series": "Ordered monolayers: R = 1H,1H,2H,2H-perfluorohexyl; bare Cu₂O(111); 1.61 molecules per nm²", "what_changes": "the head", "about": "These values are gathered from the members' own records, and the series may have further members that aren't given here. A pair of members is compared in the methods that have both. The methods disagree on it if two put it in opposite orders, each by more than any stated margin, and it's otherwise too close to tell if one is within that margin. Signs are counted likewise. A percentage is null where the mean size is within the margin. Agreement between methods doesn't show that they're right.", "quantities": [{"quantity": "the energy of the equation, per molecule, in eV", "methods_and_checks": ["Plane-wave PAW DFT in VASP 6.6.1, at 0 K with no vibrations. rev-vdW-DF2 relaxed the structures, and r²SCAN+rVV10, optB88-vdW and BEEF-vdW are single points on those. These calculations missed our marks against measured monolayers, as their changes of work function are off by 69 to 87%, mostly too negative, and their energies are unchecked. A second, harder search of 55 random layers found a packing over 0.1 eV lower for 3 of them, by up to 0.3 eV (16%). It moved their changes of work function, which depend strongly on the packing, by about 0.14 eV (12%) on average, and by up to 1.6 eV."], "members": [{"member": "R–COOH → RCOO* + H*", "note": "One of the face's Cu has moved by 1.4 Å under the layer, and the values include that change of the face.", "rev-vdW-DF2": -1.99, "r²SCAN+rVV10": -2.21, "optB88-vdW": -2.34, "BEEF-vdW": -1.82}, {"member": "R–PO(OH)₂ → RPO₃H* + H*", "note": "Protons moved as it relaxed. In each cell the molecules have given none to the face, where by the equation they give 1. The values are of the relaxed structure. One of the face's Cu has moved by 2.1 Å under the layer, and the values include that change of the face.", "rev-vdW-DF2": -2.57, "r²SCAN+rVV10": -2.85, "optB88-vdW": -2.93, "BEEF-vdW": -2.25}, {"member": "R–SH → RS* + H*", "note": "One of the face's Cu has moved by 2.2 Å under the layer, and the values include that change of the face.", "rev-vdW-DF2": -2.41, "r²SCAN+rVV10": -2.75, "optB88-vdW": -2.66, "BEEF-vdW": -2.17}], "agreement": {"margin": 0.1, "all methods": {"on_each_member's_sign": {"agree": 3, "disagree": 0}, "on_each_pair's_order": {"agree": 2, "disagree": 0, "too_close_to_tell": 1}}, "r²SCAN+rVV10 against rev-vdW-DF2": {"on_each_member's_sign": {"agree": 3, "disagree": 0}, "on_each_pair's_order": {"agree": 2, "disagree": 0, "too_close_to_tell": 1}, "mean_difference": -0.28, "mean_absolute_difference_as_percent_of_the_mean_size": 12.1, "mean_absolute_difference_in_changes_between_members_as_percent_of_their_mean_size": 20.7}, "optB88-vdW against rev-vdW-DF2": {"on_each_member's_sign": {"agree": 3, "disagree": 0}, "on_each_pair's_order": {"agree": 3, "disagree": 0}, "mean_difference": -0.32, "mean_absolute_difference_as_percent_of_the_mean_size": 13.8, "mean_absolute_difference_in_changes_between_members_as_percent_of_their_mean_size": 19.0}, "BEEF-vdW against rev-vdW-DF2": {"on_each_member's_sign": {"agree": 3, "disagree": 0}, "on_each_pair's_order": {"agree": 2, "disagree": 0, "too_close_to_tell": 1}, "mean_difference": 0.243, "mean_absolute_difference_as_percent_of_the_mean_size": 10.5, "mean_absolute_difference_in_changes_between_members_as_percent_of_their_mean_size": 25.9}}}, {"quantity": "the change of work function, in eV", "methods_and_checks": ["Plane-wave PAW DFT in VASP 6.6.1, at 0 K with no vibrations. rev-vdW-DF2 relaxed the structures, and r²SCAN+rVV10, optB88-vdW and BEEF-vdW are single points on those. These calculations missed our marks against measured monolayers, as their changes of work function are off by 69 to 87%, mostly too negative, and their energies are unchecked. A second, harder search of 55 random layers found a packing over 0.1 eV lower for 3 of them, by up to 0.3 eV (16%). It moved their changes of work function, which depend strongly on the packing, by about 0.14 eV (12%) on average, and by up to 1.6 eV."], "members": [{"member": "R–COOH → RCOO* + H*", "note": "One of the face's Cu has moved by 1.4 Å under the layer, and the values include that change of the face.", "rev-vdW-DF2": -0.46, "r²SCAN+rVV10": -0.48, "optB88-vdW": -0.46, "BEEF-vdW": -0.39}, {"member": "R–PO(OH)₂ → RPO₃H* + H*", "note": "Protons moved as it relaxed. In each cell the molecules have given none to the face, where by the equation they give 1. The values are of the relaxed structure. One of the face's Cu has moved by 2.1 Å under the layer, and the values include that change of the face.", "rev-vdW-DF2": -0.79, "r²SCAN+rVV10": -0.8, "optB88-vdW": -0.79, "BEEF-vdW": -0.74}, {"member": "R–SH → RS* + H*", "note": "One of the face's Cu has moved by 2.2 Å under the layer, and the values include that change of the face.", "rev-vdW-DF2": -0.94, "r²SCAN+rVV10": -0.97, "optB88-vdW": -0.95, "BEEF-vdW": -0.89}], "agreement": {"margin": 0.3, "all methods": {"on_each_member's_sign": {"agree": 3, "disagree": 0}, "on_each_pair's_order": {"agree": 2, "disagree": 0, "too_close_to_tell": 1}}, "r²SCAN+rVV10 against rev-vdW-DF2": {"on_each_member's_sign": {"agree": 3, "disagree": 0}, "on_each_pair's_order": {"agree": 2, "disagree": 0, "too_close_to_tell": 1}, "mean_difference": -0.02, "mean_absolute_difference_as_percent_of_the_mean_size": 2.7, "mean_absolute_difference_in_changes_between_members_as_percent_of_their_mean_size": 4.2}, "optB88-vdW against rev-vdW-DF2": {"on_each_member's_sign": {"agree": 3, "disagree": 0}, "on_each_pair's_order": {"agree": 2, "disagree": 0, "too_close_to_tell": 1}, "mean_difference": -0.00333, "mean_absolute_difference_as_percent_of_the_mean_size": 0.5, "mean_absolute_difference_in_changes_between_members_as_percent_of_their_mean_size": 2.1}, "BEEF-vdW against rev-vdW-DF2": {"on_each_member's_sign": {"agree": 3, "disagree": 0}, "on_each_pair's_order": {"agree": 2, "disagree": 0, "too_close_to_tell": 1}, "mean_difference": 0.0567, "mean_absolute_difference_as_percent_of_the_mean_size": 7.8, "mean_absolute_difference_in_changes_between_members_as_percent_of_their_mean_size": 4.2}}}]}